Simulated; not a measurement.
{"material": "a (001) superlattice of perovskite SrTiO₃ and LaAlO₃, with 1 and 1 planes of cations in turn, stress-free", "wanted": "its energy against competing phases", "series": ["a (001) superlattice of perovskite SrTiO₃ and another oxide, with 1 and 1 planes of cations in turn, stress-free: that oxide changes", "a (hkl) superlattice of perovskite SrTiO₃ and LaAlO₃, with 1 and 1 planes of cations in turn, stress-free: the layers' plane changes", "a (001) superlattice of perovskite SrTiO₃ and LaAlO₃, stress-free: the number of planes of each changes"], "method": "Plane-wave PAW DFT in VASP 6.6.1 (a patched build, r10), at 0 K and without spin, in a neutral periodic cell, Sr₄La₄Ti₄Al₄O₂₄. It has a cutoff of 600 eV, mostly the GW potentials, a correction for Pulay stress, and 8 k-points, moved a quarter of a step off Γ. The learned potential PET-MAD searched for distortions from 34 shaken starts, and PBEsol relaxed its lowest minimum. Each functional relaxed the atoms and the lattice itself, and went on downhill wherever a vibration at Γ was unstable, alone or with a strain, whose stiffness was taken from the learned potential. So only distortions with this cell's period were tried. Each other phase has its own search and relaxations, in a cell and on a k-mesh of its own. HSE06's energies are for the r²SCAN+rVV10 structures, as PBEsol's on a fine k-mesh plus the hybrid's change from it on a coarse one.", "definitions": "A formula unit is that of the undoped host, SrTiO₃, with its share of any added or missing atoms. Energies have no zero-point or thermal part, and no surfaces. A cell's framework is the bonds of the cations on Ti's sites, up to 1.3 times each one's mean length. The cell counts as its phase while it keeps most of the ideal framework's bonds, gains few others, and keeps roughly its shape, so it may be tilted, distorted, or rebuilt around a dopant. Coordinations are Hoppe's effective ones. Other compounds of these elements, which weren't tried, may lie lower.", "known_errors": ["These energies have no check against measurements for such oxides.", "No superlattice has a check against measurements.", "In four cases, finer k-meshes moved these energies by up to 1.5 meV per formula unit (6% of that difference), and HSE06's by up to 4 meV (1% of that one).", "The learned potential slightly favours polar forms. Of the first 135 cells that were searched again from another seed, two ended lower, by 1 and 4 meV per formula unit. "], "a_formula_unit_could_split_into": {"perovskite SrTiO₃": 0.5, "perovskite LaAlO₃": 0.5}, "its energy over the compounds into which it could split, in meV per formula unit": {"r²SCAN+rVV10": 40.5, "PBEsol": 26.4, "LDA": 21.5, "HSE06": 36.0, "methods_agree_on_the_sign": "yes"}, "each_phase_in_r²SCAN+rVV10": {"perovskite": {"space_group": "P4bm", "a_b_c_A": [3.825, 3.825, 3.866], "volume_per_formula_unit_A3": 56.55, "mean_bond_A_and_coordination": {"Sr": [2.694, 11.0], "La": [2.637, 10.8], "Ti": [1.944, 6.0], "Al": [1.916, 6.0]}, "framework's_bonds": {"ideal": 48, "lost": 0, "new": 0}, "largest_shift_from_an_ideal_site_A": 0.35, "HSE06_gap_eV": 3.45}, "perovskite SrTiO₃": {"space_group": "Cc", "a_b_c_A": [3.899, 3.899, 3.894], "volume_per_formula_unit_A3": 59.2, "mean_bond_A_and_coordination": {"Sr": [2.743, 11.7], "Ti": [1.949, 5.9]}, "framework's_bonds": {"ideal": 24, "lost": 0, "new": 0}, "largest_shift_from_an_ideal_site_A": 0.13, "HSE06_gap_eV": 3.49}, "perovskite LaAlO₃": {"space_group": "Imma", "a_b_c_A": [3.784, 3.775, 3.784], "volume_per_formula_unit_A3": 54.04, "mean_bond_A_and_coordination": {"La": [2.65, 11.4], "Al": [1.896, 6.0]}, "framework's_bonds": {"ideal": 24, "lost": 0, "new": 0}, "largest_shift_from_an_ideal_site_A": 0.18, "HSE06_gap_eV": 5.15}}, "run_times": ["a search with the learned potential PET-MAD, 4 runs (20 to 40 atoms): 97 to 321 s each on 16 vCPUs (AMD EPYC).", "PBEsol relaxation in VASP, 3 runs (40 atoms): 329 to 464 s each on 32 vCPUs (AMD EPYC, Intel Xeon).", "PBEsol forces on displaced atoms in VASP, 2 runs (40 atoms): 1,205 to 1,371 s each on 32 vCPUs (AMD EPYC).", "r²SCAN+rVV10 relaxation in VASP (40 atoms): 1,391 s on 32 vCPUs (AMD EPYC).", "PBEsol permittivity and Born charges by perturbation theory in VASP, 2 runs (40 atoms): 1,353 to 1,815 s each on 32 vCPUs (AMD EPYC, Intel Xeon).", "r²SCAN+rVV10 forces on displaced atoms in VASP, 3 runs (40 atoms): 629 to 1,380 s each on 32 vCPUs (AMD EPYC, Intel Xeon).", "r²SCAN+rVV10 relaxation under constant forces in VASP, 2 runs (40 atoms): 687 to 1,049 s each on 32 vCPUs (Intel Xeon).", "r²SCAN+rVV10 levels on a fine mesh in VASP (40 atoms): 551 s on 32 vCPUs (Intel Xeon).", "PBEsol relaxation under constant forces in VASP, 2 runs (40 atoms): 298 to 335 s each on 32 vCPUs (AMD EPYC, Intel Xeon).", "PBEsol levels on a fine mesh in VASP, 2 runs (40 atoms): 372 to 759 s each on 32 vCPUs (AMD EPYC, Intel Xeon).", "LDA relaxation in VASP (40 atoms): 594 s on 32 vCPUs (AMD EPYC).", "LDA forces on displaced atoms in VASP, 2 runs (40 atoms): 158 to 772 s each on 32 vCPUs (AMD EPYC, Intel Xeon).", "LDA permittivity and Born charges by perturbation theory in VASP (40 atoms): 1,074 s on 32 vCPUs (AMD EPYC).", "LDA relaxation under constant forces in VASP, 2 runs (40 atoms): 162 to 234 s each on 32 vCPUs (Intel Xeon).", "LDA levels on a fine mesh in VASP (40 atoms): 293 s on 32 vCPUs (Intel Xeon).", "HSE06 single point in VASP, 3 runs (20 to 40 atoms): 255 to 710 s each on 32 vCPUs (AMD EPYC, Intel Xeon).", "dielectric-dependent hybrid single point in VASP (40 atoms): 738 s on 32 vCPUs (AMD EPYC).", "PBEsol relaxation in VASP, 6 runs (20 atoms): 97 to 380 s each on 16 vCPUs (AMD EPYC, Intel Xeon).", "PBEsol forces on displaced atoms in VASP, 4 runs (20 atoms): 868 to 1,289 s each on 16 vCPUs (AMD EPYC, Intel Xeon).", "r²SCAN+rVV10 relaxation in VASP, 3 runs (20 atoms): 293 to 1,237 s each on 16 vCPUs (AMD EPYC).", "PBEsol permittivity and Born charges by perturbation theory in VASP, 2 runs (20 atoms): 805 to 1,308 s each on 16 vCPUs (AMD EPYC).", "r²SCAN+rVV10 forces on displaced atoms in VASP, 5 runs (20 atoms): 537 to 840 s each on 16 vCPUs (AMD EPYC).", "LDA relaxation in VASP, 2 runs (20 atoms): 229 to 856 s each on 16 vCPUs (AMD EPYC).", "LDA forces on displaced atoms in VASP, 3 runs (20 atoms): 135 to 360 s each on 16 vCPUs (AMD EPYC).", "PBEsol levels on a fine mesh in VASP, 2 runs (20 atoms): 130 to 176 s each on 16 vCPUs (AMD EPYC)."]}